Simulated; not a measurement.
{"material": "P-6m2 LiPd(10-11) on C2/c CaGa₄O₇(100)", "family": "metals on semiconductors and insulators", "design": {"substrate": "CaGa4O7", "film": "LiPd", "fit": 1}, "method": "One abrupt interface between two stoichiometric slabs in vacuum, at 0 K, with the film strained to the substrate. Indices are on the axes of each space group's standard setting. Each crystal was relaxed beforehand in r²SCAN+rVV10 in VASP. The learned potential PET-MAD ranked its faces and endings, and with D3 chose the arrangement, and but for magnetic metals and some other magnets set the film's thinning and inner displacements and each slab's far face, which DFT holds as they are. r²SCAN+rVV10 in our DFT code (PAW, 480 eV, dipole correction) relaxed up to 6 Å on each side of the interface, and the same atoms of each slab alone, for up to three pairs of endings. The values are those of the pair with the highest work of separation less the cost of its two cuts, which is the potential's less what the bare slabs gain in DFT. Band edges are those of the unstrained bulk crystals in HSE06, plus any spin–orbit shift from r²SCAN in VASP, lined up by the atoms' potentials in each slab's middle, and followed to the interface along any field there.", "check_against_measurements": {"summary": "The barriers were compared with published measurements on 249 pairs, whatever face was measured and with a pair's two barriers related by its measured gap, and were 0.45 eV off for electrons and 0.53 for holes (root mean square), with the largest misses on wide gaps. Their differences between two substrates under one metal beat predicting none, though for electrons only narrowly without the gaps of over 5 eV, but those between two metals on one substrate didn't: they were 0.44 eV off against 0.38, though 70% of those measured at 0.2 eV or more had the right sign. The works were compared with those of 62 pairs, mostly from liquid drops on ceramics or glass and then raised by 28% (the median by which the solid metals' calculated surface energies exceed their liquids' measured surface tensions), and were 0.76 J/m² too high on average, most of all on nitrides, SiC and diamond, and their differences were worse than predicting none (1.04 against 0.54 J/m²). The dipole is unchecked. Where two metals' barriers were calculated to differ by 0.65 eV or more, the measured difference was typically a third of that, so a ranking of metals is the calculation's, and may not hold in real contacts. The 25 electron barriers that were calculated at 0.6 eV or less, with 1.5 eV or more for holes, were 0.5 eV too low on average. About a fifth of the library was added after this comparison: most of its magnets, ordered alloys and semimetals, every crystal of over 24 atoms, and those with Pr, Nd or a noble gas. Eleven electron barriers with those metals, seven of them Cr's, were then 0.77 eV off, or 0.43 without Cr on BN, which was 2.2 eV too low. Three more were stopped unfinished.", "properties": {"electron barrier": {"bar": "missed, with an error in a change of substrate of 0.63 eV, against a bar of 0.40 and 1.31 for predicting no change", "least_change_taken_as_resolved": "0.65 eV"}, "hole barrier": {"bar": "missed, with an error in a change of substrate of 0.80 eV, against a bar of 0.40 and 1.71 for predicting no change", "least_change_taken_as_resolved": "0.8 eV"}}, "failed": {"a barrier's change between two metals on one substrate": "an error of 0.44 eV, against a bar of 0.40 and 0.38 for predicting no change", "work of separation": "an error in a change of 1.04 J/m², against a bar of 0.45 and 0.54 for predicting no change"}}, "known_limit": "Against measurements of liquid metals on crystals with a gap, this method's works of separation did worse than predicting no change. They are those of ideal, clean faces, and can be many times the measured ones, above all on diamond, SiC and nitrides.", "warnings": ["Nothing tests how far the two crystals would react in time, or whether this interface could be grown. Other faces, endings or oxygen contents can give very different values."], "caution": "Some of these results are doubtful; see the notes after them.", "substrate": {"formula": "CaGa4O7", "space_group": "C2/c", "lattice_lengths_A": [13.099, 9.117, 5.619], "face": "(100)", "cells_in_the_ending": 1, "outer_planes_before_relaxing": "O₂, Ga₂ at 0.4 Å, Ga₂O₄ at 1.0 Å, Ca₂O₂ at 2.4 Å", "on_the_relaxed_bare_face": "each element's outermost atom lies at a depth of 0.0 Å for O, 0.7 Å for Ga and 2.3 Å for Ca", "hse06_gap_eV": 4.48, "r2scan_rvv10_gap_without_spin_orbit_coupling_eV": 3.27, "spin_orbit_coupling_included": true, "bare_ionisation_energy_eV": 8.28, "bare_electron_affinity_eV": 3.8}, "film": {"formula": "LiPd", "space_group": "P-6m2", "lattice_lengths_A": [2.76, 2.76, 4.127], "face": "(10-11)", "cells_in_the_ending": 1, "outer_planes_before_relaxing": "Li, Pd at 0.3 Å, Li at 2.1 Å, Pd at 2.4 Å", "on_the_relaxed_bare_face": "each element's outermost atom lies at a depth of 0.0 Å for Li and 0.7 Å for Pd", "note": "The lattice lengths are the unstrained crystal's, and the bare levels the strained film's.", "bare_work_function_eV": 3.66}, "fit": "4 cells of LiPd(10-11) on 1 of CaGa₄O₇(100), with [1-210] along [001], in 51.2 Å² and 120 atoms; the film is strained by +1.8% and −4.4% in the plane and +1.0% along its normal", "values": {"electron_barrier_eV": 0.43, "hole_barrier_eV": 4.06, "work_of_separation_J_per_m2": 2.4, "shortest_distance_across_A": 1.86, "interface_dipole_eV": -0.57}, "standard_errors": {"electron_barrier_eV": 0.05, "hole_barrier_eV": 0.05, "interface_dipole_eV": 0.05}, "definitions": {"electron_barrier_eV": "The substrate's conduction edge less the Fermi level.", "hole_barrier_eV": "The Fermi level less the substrate's valence edge.", "work_of_separation_J_per_m2": "The energy to part the interface into two relaxed slabs, with the film still strained.", "shortest_distance_across_A": "The shortest distance between an atom of the substrate and one of the film.", "interface_dipole_eV": "How far joining raises the film's levels against the substrate's, from where a common vacuum level puts them.", "standard_errors": "Rough allowances for tied endings, a field in a slab, charge in r²SCAN's bands or a semimetal's gap on the k-mesh. They aren't statistical, and leave out the method's own error."}, "search": ["the learned potential PET-MAD, with D3's dispersion, relaxed 32 placings of 3 pairs of endings, and has a work of separation of 2.60 J/m² for this one", "CaGa₄O₇ ends, before relaxing and in one cell of its face, in O₂, Ga₂ at 0.4 Å, Ga₂O₄ at 1.0 Å, Ca₂O₂ at 2.4 Å", "LiPd ends, before relaxing and in one cell of its face, in Li, Pd at 0.3 Å, Li at 2.1 Å, Pd at 2.4 Å"], "other_endings": ["in the same DFT with CaGa₄O₇ ending in Ca₂O₂, Ga₂O₄ at 1.5 Å, Ga₂ at 2.0 Å, O₂ at 2.4 Å, which ranks 1.00 J/m² behind: electron barrier 0.32 eV, hole barrier 4.17 eV, dipole +1.60 eV and work of separation 1.43 J/m², with a bare ionisation energy of 6.23 eV for CaGa₄O₇ and Li–O nearest across (its joined cell's furthest atom, of Li, moved 1.01 Å; less sure, for charge in r²SCAN's own bands)"], "bonding": "shortest distance across 1.86 Å (Li–O, the film's atom first); contacts within 1.17 times their covalent radii and 0.7 Å of both atoms' shortest: Li–O 15.6 per nm² at 1.86–2.18 Å, Pd–O 2.0 per nm² at 2.36 Å, Li–Ga 2.0 per nm² at 2.44 Å, Pd–Ga 7.8 per nm² at 2.49–2.62 Å", "structure": {"cell_A": [[5.619, 0.0, 0.0], [0.0, 9.117, 0.0], [0.0, 0.0, 43.2]], "symbols": "O O Ga Ga Ga Ga O O O O Ca Ca O O O O O O Ga Ga Ga Ga O O O O Ga Ga Ga Ga O O O O Ca Ca O O O O O O Ga Ga Ga Ga O O O O Ga Ga Ga Ga O O O O Ca Ca O O O O O O Ga Ga Ga Ga O O Pd Li Pd Li Pd Li Pd Li Pd Li Pd Li Pd Li Pd Li Pd Li Pd Li Pd Li Pd Li Pd Li Pd Li Pd Li Pd Li Pd Li Pd Li Pd Li Pd Li Pd Li Pd Li Pd Li Pd Li", "substrate_atoms": 72, "positions_from_the_learned_potential_A": [[2.09, 5.29, 6.71], [4.9, 3.83, 6.72], [0.72, 8.23, 7.41], [3.53, 0.88, 7.41], [0.45, 5.01, 7.38], [3.26, 4.1, 7.38], [2.48, 8.51, 7.53], [5.29, 0.6, 7.53], [5.39, 6.77, 7.58], [2.58, 2.34, 7.59], [0.81, 2.08, 9.05], [3.62, 7.04, 9.05], [0.5, 4.29, 9.14], [3.31, 4.82, 9.14], [4.61, 2.23, 10.42], [1.8, 6.89, 10.42], [2.04, 0.62, 10.43], [4.85, 8.5, 10.43], [4.15, 3.98, 10.52], [1.34, 5.13, 10.52], [3.77, 0.75, 11.06], [0.96, 8.36, 11.06], [2.46, 3.98, 11.47], [5.26, 5.14, 11.47], [3.73, 0.58, 12.93], [0.93, 8.54, 12.93], [2.35, 3.78, 13.34], [5.16, 5.34, 13.34], [2.08, 0.57, 13.84], [4.89, 8.54, 13.84], [4.07, 3.96, 13.92], [1.26, 5.16, 13.92], [1.49, 2.28, 13.92], [4.3, 6.84, 13.92], [2.53, 6.43, 15.36], [5.34, 2.69, 15.36], [2.53, 8.78, 15.36], [5.34, 0.34, 15.36], [0.76, 6.84, 16.8], [3.57, 2.28, 16.8], [3.8, 5.16, 16.81], [0.99, 3.96, 16.81], [0.17, 8.54, 16.89], [2.98, 0.57, 16.89], [5.53, 5.34, 17.39], [2.72, 3.78, 17.39], [4.14, 8.54, 17.8], [1.33, 0.58, 17.8], [5.42, 5.12, 19.26], [2.62, 3.97, 19.27], [4.04, 8.33, 19.65], [1.2, 0.83, 19.64], [3.79, 5.11, 20.15], [0.98, 4.01, 20.16], [0.08, 8.64, 20.35], [2.88, 0.52, 20.29], [3.23, 6.81, 20.26], [0.36, 2.32, 20.27], [4.35, 1.58, 21.77], [1.69, 7.61, 21.72], [4.12, 4.22, 21.77], [1.33, 4.94, 21.71], [2.82, 2.39, 23.58], [0.2, 6.92, 23.4], [0.58, 0.72, 23.19], [3.46, 8.76, 22.94], [2.39, 4.15, 23.07], [5.09, 5.23, 23.06], [2.29, 0.48, 24.14], [5.05, 8.57, 24.02], [0.64, 4.24, 24.12], [3.34, 5.47, 23.97], [5.28, 3.51, 36.49], [5.27, 5.94, 36.46], [1.06, 4.67, 34.49], [1.06, 7.11, 34.19], [5.27, 5.78, 32.43], [1.05, 3.71, 32.07], [1.03, 6.92, 30.36], [5.28, 4.85, 29.96], [1.1, 3.38, 28.42], [1.02, 5.94, 27.62], [5.36, 4.11, 26.26], [0.82, 2.4, 24.31], [1.06, 8.06, 36.49], [1.06, 1.39, 36.46], [2.46, 0.11, 34.49], [2.46, 2.56, 34.19], [1.06, 1.23, 32.43], [2.46, 8.27, 32.07], [2.48, 2.33, 30.42], [1.04, 0.32, 29.82], [2.42, 7.95, 28.28], [2.37, 1.47, 27.45], [0.98, 8.73, 26.11], [1.51, 6.15, 24.66], [2.47, 3.51, 36.49], [2.46, 5.94, 36.46], [3.87, 4.67, 34.49], [3.86, 7.11, 34.19], [2.46, 5.78, 32.43], [3.86, 3.71, 32.07], [3.85, 6.92, 30.37], [2.45, 4.86, 29.96], [3.92, 3.34, 28.37], [3.83, 5.84, 27.9], [2.52, 4.28, 26.35], [3.75, 2.44, 25.19], [3.87, 8.06, 36.49], [3.87, 1.39, 36.46], [5.27, 0.11, 34.49], [5.27, 2.56, 34.19], [3.87, 1.23, 32.43], [5.27, 8.27, 32.07], [5.29, 2.33, 30.42], [3.85, 0.34, 29.79], [5.21, 7.93, 28.25], [5.28, 1.43, 27.45], [3.77, 8.84, 26.13], [4.12, 6.34, 25.39]], "relaxed_positions_A": [[2.09, 5.29, 6.71], [4.9, 3.83, 6.72], [0.72, 8.23, 7.41], [3.53, 0.88, 7.41], [0.45, 5.01, 7.38], [3.26, 4.1, 7.38], [2.48, 8.51, 7.53], [5.29, 0.6, 7.53], [5.39, 6.77, 7.58], [2.58, 2.34, 7.59], [0.81, 2.08, 9.05], [3.62, 7.04, 9.05], [0.5, 4.29, 9.14], [3.31, 4.82, 9.14], [4.61, 2.23, 10.42], [1.8, 6.89, 10.42], [2.04, 0.62, 10.43], [4.85, 8.5, 10.43], [4.15, 3.98, 10.52], [1.34, 5.13, 10.52], [3.77, 0.75, 11.06], [0.96, 8.36, 11.06], [2.46, 3.98, 11.47], [5.26, 5.14, 11.47], [3.73, 0.58, 12.93], [0.93, 8.54, 12.93], [2.35, 3.78, 13.34], [5.16, 5.34, 13.34], [2.08, 0.57, 13.84], [4.89, 8.54, 13.84], [4.07, 3.96, 13.92], [1.26, 5.16, 13.92], [1.49, 2.28, 13.92], [4.3, 6.84, 13.92], [2.53, 6.43, 15.36], [5.34, 2.69, 15.36], [2.53, 8.78, 15.36], [5.34, 0.34, 15.36], [0.76, 6.84, 16.8], [3.57, 2.28, 16.8], [3.8, 5.16, 16.81], [0.99, 3.96, 16.81], [0.17, 8.54, 16.89], [2.98, 0.57, 16.89], [5.53, 5.34, 17.39], [2.72, 3.78, 17.39], [4.14, 8.54, 17.8], [1.33, 0.58, 17.8], [5.4, 5.1, 19.24], [2.61, 3.96, 19.25], [4.07, 8.33, 19.66], [1.23, 0.82, 19.66], [3.77, 5.09, 20.16], [0.97, 3.99, 20.15], [0.14, 8.59, 20.31], [2.94, 0.55, 20.26], [3.25, 6.82, 20.24], [0.38, 2.29, 20.28], [4.35, 1.6, 21.8], [1.71, 7.54, 21.73], [4.19, 4.21, 21.74], [1.45, 4.95, 21.63], [2.81, 2.4, 23.56], [0.16, 6.89, 23.34], [0.56, 0.71, 23.2], [3.44, 8.75, 22.92], [2.3, 4.13, 23.07], [4.98, 5.24, 23.08], [2.28, 0.46, 24.15], [5.03, 8.53, 24.03], [0.57, 4.2, 24.06], [3.25, 5.5, 23.92], [5.27, 3.56, 36.57], [5.27, 6.0, 36.54], [1.05, 4.73, 34.57], [1.05, 7.17, 34.28], [5.26, 5.84, 32.51], [1.05, 3.77, 32.16], [1.03, 6.96, 30.41], [5.28, 4.89, 30.02], [1.07, 3.4, 28.47], [1.01, 5.98, 27.62], [5.36, 4.14, 26.27], [0.78, 2.38, 24.32], [1.05, 8.12, 36.57], [1.05, 1.44, 36.54], [2.46, 0.17, 34.57], [2.45, 2.61, 34.28], [1.05, 1.28, 32.51], [2.45, 8.32, 32.16], [2.47, 2.38, 30.47], [1.03, 0.36, 29.89], [2.42, 7.99, 28.32], [2.37, 1.48, 27.5], [0.98, 8.7, 26.13], [1.42, 6.12, 24.65], [2.46, 3.56, 36.57], [2.46, 6.0, 36.54], [3.86, 4.73, 34.57], [3.86, 7.17, 34.28], [2.45, 5.84, 32.51], [3.85, 3.77, 32.16], [3.84, 6.96, 30.42], [2.44, 4.89, 30.0], [3.92, 3.36, 28.43], [3.85, 5.85, 27.92], [2.51, 4.29, 26.41], [3.69, 2.44, 25.2], [3.86, 8.12, 36.57], [3.86, 1.44, 36.54], [5.26, 0.17, 34.57], [5.26, 2.61, 34.28], [3.86, 1.28, 32.51], [5.26, 8.32, 32.16], [5.27, 2.37, 30.48], [3.85, 0.38, 29.86], [5.2, 7.97, 28.28], [5.29, 1.45, 27.43], [3.76, 8.84, 26.14], [3.99, 6.34, 25.41]], "largest_force_eV_per_A": 0.016}, "notes_on_the_results": {"warnings": ["The slab of CaGa₄O₇ carries a field, by which its levels are put 0.36 eV lower at the interface than in its middle. The values are less sure for that.", "The joined cell has rearranged, moving an atom of Li in LiPd by 1.9 Å, and another search could end elsewhere.", "The crystals have begun to react or mix, and the values include that. These atoms have lost at least half of their shortest bonds to their own crystal, and are bonded to the other: 1 Li of LiPd (from Pd to O)."]}, "run_times": ["structure search with the learned potential PET-MAD and D3 (120 atoms): 410 s on 16 vCPUs (AMD EPYC).", "r²SCAN+rVV10 potentials and edges of a bulk crystal in our DFT code (24 atoms): 10 s on 16 vCPUs (AMD EPYC).", "HSE06 band edges of a bulk crystal in our DFT code (24 atoms): 11 s on 60 vCPUs (AMD EPYC).", "r²SCAN+rVV10 relaxation of a slab in our DFT code, 5 runs (48 to 120 atoms): 35 to 265 s each on 16 vCPUs (AMD EPYC, Intel Xeon).", "r²SCAN+rVV10 single point of a slab in our DFT code, 5 runs (48 to 120 atoms): 31 to 262 s each on 16 vCPUs (AMD EPYC)."]}